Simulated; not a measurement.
{"formula": "LiTl(IO3)4", "space_group": "P-1", "property": "Bader charges", "method": {"name": "r²SCAN+rVV10, with Bader's analysis of the density", "program": "our DFT code", "known_error": "In our tests on over 100 crystals, our DFT code's and VASP's mean charges of an element differed by 0.01 e in the median, and by about 0.3 e at most, in perchlorates, where our DFT code's match a calculation with all the electrons."}, "notes": ["A Bader charge is not an oxidation state: in a salt it's usually smaller, and in an alloy it also counts how the atoms share the space.", "Our own script averages the atoms' charges, and gives any maximum of the density on a bond between two like atoms of a non-metal or metalloid to those atoms.", "The values leave out spin–orbit coupling.", "The remaining notes are on the crystal's structure and ground state.", "The gap in r²SCAN+rVV10 is typically 20 to 30% too narrow, by our tests."], "values": {"mean_charges_e": {"Li": 0.92, "Tl": 1.76, "I": 2.72, "O": -1.13}, "mean_basin_volumes_Å3": {"Li": 3.2, "Tl": 15.4, "I": 16.4, "O": 15.7}}, "structure": {"cell": {"a": 4.83, "b": 6.564, "c": 8.619, "alpha": 85.42, "beta": 89.44, "gamma": 89.74}, "sites": [["Li", "1a", 0, 0, 0], ["Tl", "1c", 0, 0.5, 0], ["I", "2i", 0.0127, 0.8033, 0.6565], ["I", "2i", 0.4915, 0.7229, 0.2663], ["O", "2i", 0.1453, 0.7765, 0.8596], ["O", "2i", 0.2142, 0.0332, 0.6001], ["O", "2i", 0.2392, 0.6209, 0.5734], ["O", "2i", 0.2613, 0.2563, 0.8959], ["O", "2i", 0.2706, 0.9299, 0.1954], ["O", "2i", 0.2873, 0.5087, 0.2]], "relaxed_in": "r²SCAN+rVV10", "starting_structure": "a guess, made by putting other elements into another crystal's structure, and relaxing or resizing it with learned potentials"}, "ground_state": {"method": "r²SCAN+rVV10", "program": "our DFT code", "energy_above_hull_meV_per_atom": 0, "magnetic_order": "none"}, "run_times": {"this_property": ["Our DFT code, r²SCAN+rVV10 single point with Bader charges (18 atoms, 144 k-points): 16 s on 16 vCPUs (AMD EPYC)."]}}